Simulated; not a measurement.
{"series": "Adsorption of fluorinating gases on hydroxylated rutile SnO₂(110), with 4.7 terminal OH and 4.7 bridging OH per nm²", "what_changes": "the gas", "about": "These values are gathered from the members' own records, and the series may have further members that aren't given here. A pair of members is compared in the methods that have both. The methods disagree on it if two put it in opposite orders, each by more than any stated margin, and it's otherwise too close to tell if one is within that margin. Signs are counted likewise. A percentage is null where the mean size is within the margin. Agreement between methods doesn't show that they're right.", "quantities": [{"quantity": "adsorption energy, in eV", "methods_and_checks": ["Plane-wave PAW DFT, with one adsorbate in a periodic slab's cell. A learned potential proposed the poses, r²SCAN+rVV10 relaxed the best, and the other functionals took its lowest structure, which they relaxed again on metals and left as it was elsewhere, so another form may be lower in them. Each value is for the lowest structure found in which the adsorbate stays whole, counted from the clean slab and the free adsorbate, and is negative for binding. A member that reacted in every start, or in effect in its lowest structure, is missing. Reactions weren't searched for and no barrier was calculated, so a member with no remark on a lower product may be only metastable too. Members can also differ in their cell, as each one's coverage shows, and unlike surfaces in their slab's thickness and in how fully they're ended."], "members": [{"member": "HF", "note": "0.8 per nm²; H bonded to the surface's O at 1.25 Å, hydrogen-bonded, with 1 F–H bond much stretched; its class is unchecked against measurements; its own record has a doubt", "r²SCAN+rVV10": -0.75, "rev-vdW-DF2": -0.63, "RPBE-D3": -0.5, "HSE06-D3": -0.7, "ωB97M-V": -0.65}, {"member": "F2", "note": "0.8 per nm²; hydrogen-bonded; the search also met a lower product of a reaction, at -2.11 eV in r²SCAN+rVV10; its class is unchecked against measurements", "r²SCAN+rVV10": -0.31, "rev-vdW-DF2": -0.35, "RPBE-D3": -0.25, "HSE06-D3": 0.03, "ωB97M-V": 0.09}, {"member": "NF3", "note": "0.8 per nm²; no bond to the surface; its class is unchecked against measurements", "r²SCAN+rVV10": -0.27, "rev-vdW-DF2": -0.18, "RPBE-D3": -0.13, "HSE06-D3": -0.17, "ωB97M-V": -0.25}, {"member": "SF6", "note": "0.8 per nm²; no bond to the surface; its class is unchecked against measurements", "r²SCAN+rVV10": -0.31, "rev-vdW-DF2": -0.21, "RPBE-D3": -0.21, "HSE06-D3": -0.27, "ωB97M-V": -0.29}, {"member": "ClF3", "note": "0.8 per nm²; Cl bonded to the surface's O at 1.98 Å, hydrogen-bonded, with 1 O–H bond of the slab opened; its class is unchecked against measurements", "r²SCAN+rVV10": -0.96, "rev-vdW-DF2": -0.92, "RPBE-D3": -0.72, "HSE06-D3": -0.7, "ωB97M-V": -0.56}, {"member": "XeF2", "note": "0.8 per nm²; hydrogen-bonded; its class is unchecked against measurements", "r²SCAN+rVV10": -0.48, "rev-vdW-DF2": -0.36, "RPBE-D3": -0.32, "HSE06-D3": -0.44, "ωB97M-V": -0.46}], "agreement": {"margin": 0.05, "all methods": {"on_each_member's_sign": {"agree": 5, "disagree": 1}, "on_each_pair's_order": {"agree": 10, "disagree": 3, "too_close_to_tell": 2}}, "rev-vdW-DF2 against r²SCAN+rVV10": {"on_each_member's_sign": {"agree": 6, "disagree": 0}, "on_each_pair's_order": {"agree": 11, "disagree": 0, "too_close_to_tell": 4}, "mean_difference": 0.0717, "mean_absolute_difference_as_percent_of_the_mean_size": 16.6, "mean_absolute_difference_in_changes_between_members_as_percent_of_their_mean_size": 21.3}, "RPBE-D3 against r²SCAN+rVV10": {"on_each_member's_sign": {"agree": 6, "disagree": 0}, "on_each_pair's_order": {"agree": 12, "disagree": 0, "too_close_to_tell": 3}, "mean_difference": 0.158, "mean_absolute_difference_as_percent_of_the_mean_size": 30.8, "mean_absolute_difference_in_changes_between_members_as_percent_of_their_mean_size": 28.1}, "HSE06-D3 against r²SCAN+rVV10": {"on_each_member's_sign": {"agree": 5, "disagree": 0, "too_close_to_tell": 1}, "on_each_pair's_order": {"agree": 11, "disagree": 0, "too_close_to_tell": 4}, "mean_difference": 0.138, "mean_absolute_difference_as_percent_of_the_mean_size": 26.9, "mean_absolute_difference_in_changes_between_members_as_percent_of_their_mean_size": 44.7}, "ωB97M-V against r²SCAN+rVV10": {"on_each_member's_sign": {"agree": 5, "disagree": 1}, "on_each_pair's_order": {"agree": 11, "disagree": 1, "too_close_to_tell": 3}, "mean_difference": 0.16, "mean_absolute_difference_as_percent_of_the_mean_size": 31.2, "mean_absolute_difference_in_changes_between_members_as_percent_of_their_mean_size": 63.2}}}]}